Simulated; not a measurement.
{"formula": "Ba6Mn5OS15", "space_group": "C222_1", "property": "magnetic ground state among collinear orders", "method": {"name": "r²SCAN", "program": "dft", "known_error": "On insulators without a U in our tests, it told rightly whether a magnet has a net moment or is an antiferromagnet in 124 of 135, missed measured ordered moments by 0.4 μB on average, and gave an order to 9 of 22 that really have none. Its competing phases and elements may have used any of our builds. Put on one zero, their energies agreed within 0.13 meV per atom in nine of ten, but about one magnetic run in fifty ended in another state."}, "notes": ["The moments are spins alone, and a site's is that within a sphere whose radius is about 0.4 of its atom's shortest bond.", "A label such as Mn1 counts that element's sites, in the structure's order."], "caution": "Some of these results are doubtful; see the notes after them.", "structure": {"cell": {"a": 6.611, "b": 15.555, "c": 23.623}, "sites": [["Ba", "8c", 0.2012, 0.1426, 0.0229], ["Ba", "8c", 0.2077, 0.0969, 0.8215], ["Ba", "8c", 0.2136, 0.387, 0.827], ["Mn", "4a", 0.6999, 0, 0], ["Mn", "8c", 0.1916, 0.2496, 0.1933], ["Mn", "8c", 0.203, 0.3748, 0.0926], ["O", "4b", 0, 0.2518, 0.25], ["S", "4b", 0, 0.7573, 0.25], ["S", "8c", 0.039, 0.4818, 0.4291], ["S", "8c", 0.0331, 0.265, 0.3842], ["S", "8c", 0.0587, 0.0185, 0.5717], ["S", "8c", 0.0751, 0.2345, 0.6143], ["S", "8c", 0.1997, 0.4091, 0.1898], ["S", "8c", 0.212, 0.1024, 0.1901], ["S", "8c", 0.2011, 0.3481, 0.9949]], "relaxed_in": "r²SCAN", "starting_structure": "a guess, made by putting other elements into another crystal's structure, and relaxing or resizing it with learned potentials"}, "values": {"magnetic_order": "antiferromagnetic", "kind_of_order_is_decided_in_this_method": true, "net_moment_μB_per_formula_unit": 0.0, "site_moments_μB": {"Mn1": [2.88, -2.88], "Mn2": [2.63, -2.63], "Mn3": [2.92, -2.92], "S3": [0.1, -0.1], "S5": [0.1, -0.1], "S6": [0.05, -0.05]}, "list_of_orders": [{"order": "the ground state's order (spins opposed in all of the Mn1–Mn3 pairs at 2.96 Å, none of the Mn2–Mn3 pairs at 3.06 Å, all of the Mn2–Mn2 pairs at 3.73 Å, none at 4.85 Å and half of the Mn3–Mn3 pairs at 6.73 Å)", "energy_meV_per_magnetic_atom": -23}, {"order": "spins opposed in all of the Mn1–Mn3 pairs at 2.96 Å, none of the Mn2–Mn3 pairs at 3.06 Å, none of the Mn2–Mn2 pairs at 3.73 Å, none at 4.85 Å and none of the Mn3–Mn3 pairs at 6.73 Å", "energy_meV_per_magnetic_atom": -10.9}, {"order": "spins opposed in all of the Mn1–Mn3 pairs at 2.96 Å, none of the Mn2–Mn3 pairs at 3.06 Å, all of the Mn2–Mn2 pairs at 3.73 Å, all at 4.85 Å and none of the Mn3–Mn3 pairs at 6.73 Å", "energy_meV_per_magnetic_atom": -10.4}, {"order": "parallel spins", "energy_meV_per_magnetic_atom": 0}]}, "ground_state": {"method": "r²SCAN", "program": "dft", "energy_above_hull_meV_per_atom": 50}, "notes_on_the_results": {"notes": ["By their coarse meshes of k-points, the list's energies can be several meV off.", "Spins are opposed in all of the Mn1–Mn3 pairs at 2.93 Å and in none of the Mn2–Mn3 pairs at 3.07 Å. The pairs that O or S bridges at over 140° are Mn–O–Mn at 3.69 Å (178°), all opposed; and Mn–S–Mn at 4.88 Å (174°), all parallel.", "This is the lowest state found from 77 collinear starts. The list's distances and energies, per Mn, are from rougher runs with fewer k-points, on the structure relaxed from parallel spins. With the two compared states relaxed and with the full k-points, this state lies 30 meV per Mn below parallel spins. The list leaves out further states, from −9.9 up.", "In its magnetic order, a distortion shifts atoms by up to 0.01 Å, which is averaged out in the structure that is given.", "Without a U, the gap in r²SCAN of a compound with moments on an open d shell can be several times too narrow."]}}